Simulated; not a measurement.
{"material": "R-3m LaCuO₂(01-12) on R-3m AgScO₂(11-20)", "family": "junctions of semiconductors and insulators", "design": {"substrate": "AgScO2", "film": "LaCuO2", "fit": 1}, "method": "One abrupt interface between two stoichiometric slabs in vacuum, at 0 K, with the film strained to the substrate. Indices are on the axes of each space group's standard setting. Each crystal was relaxed beforehand in r²SCAN+rVV10 in VASP. The learned potential PET-MAD ranked its faces and endings, and with D3 chose the arrangement, and but for magnetic metals and some other magnets set the film's thinning and inner displacements and each slab's far face, which DFT holds as they are. r²SCAN+rVV10 in our DFT code (PAW, 480 eV, dipole correction) relaxed up to 6 Å on each side of the interface, and the same atoms of each slab alone, for up to three pairs of endings. The values are those of the pair with the highest work of separation less the cost of its two cuts, which is the potential's less what the bare slabs gain in DFT. Band edges are those of the unstrained bulk crystals in HSE06, plus any spin–orbit shift from r²SCAN in VASP, lined up by the atoms' potentials in each slab's middle, and followed to the interface along any field there.", "check_against_measurements": {"summary": "The valence offsets were compared with published measurements on 103 pairs, whatever face was measured, and the conduction offsets on 40, many of them derived from measured gaps. They were 0.91 and 0.93 eV off (root mean square). Half of the valence offsets were within 0.38 eV, but 19 missed by over 1 eV, and the worst by 3.9 eV. Sorted afterwards, those with a face that is said to be made neutral by a partly filled plane, or with a warning of a field, did no better than predicting no change, and those with a gap of over 6 eV were about 1.2 eV off. The work and the dipole are unchecked. About a fifth of the library was added after this comparison: most of its magnets, ordered alloys and semimetals, every crystal of over 24 atoms, and those with Pr, Nd or a noble gas.", "properties": {"valence offset": {"bar": "missed, with a mean error in a change of 0.92 eV, against a bar of 0.35 and 1.76 for predicting no change", "least_change_taken_as_resolved": "0.95 eV"}, "conduction offset": {"bar": "missed, with a mean error in a change of 0.70 eV, against a bar of 0.35 and 1.42 for predicting no change", "least_change_taken_as_resolved": "0.95 eV"}}}, "known_limit": "Our DFT code often warns that a k-mesh, which is shifted off Γ, lacks the crystal's symmetry. For 107 bulk crystals with that warning, the HSE06 gaps were within 0.1 eV of VASP's. Its effect on the slabs is untested.", "warnings": ["Nothing tests how far the two crystals would react in time, or whether this interface could be grown. Other faces, endings or oxygen contents can give very different values."], "substrate": {"formula": "AgScO2", "space_group": "R-3m", "lattice_lengths_A": [3.199, 3.199, 18.572], "face": "(11-20)", "cells_in_the_ending": 1, "outer_planes_before_relaxing": "AgScO₂, AgScO₂ at 1.6 Å", "on_the_relaxed_bare_face": "each element's outermost atom lies at a depth of 0.0 Å for O, 0.1 Å for Ag and 0.1 Å for Sc", "hse06_gap_eV": 3.52, "r2scan_rvv10_gap_without_spin_orbit_coupling_eV": 2.52, "spin_orbit_coupling_included": true, "bare_ionisation_energy_eV": 5.53, "bare_electron_affinity_eV": 2.01}, "film": {"formula": "LaCuO2", "space_group": "R-3m", "lattice_lengths_A": [3.832, 3.832, 16.906], "face": "(01-12)", "cells_in_the_ending": 1, "outer_planes_before_relaxing": "O, LaCu at 0.7 Å, O at 1.3 Å", "on_the_relaxed_bare_face": "each element's outermost atom lies at a depth of 0.0 Å for O, 0.5 Å for La and 0.6 Å for Cu", "note": "The lattice lengths are the unstrained crystal's, and the bare levels the strained film's.", "hse06_gap_eV": 3.82, "r2scan_rvv10_gap_without_spin_orbit_coupling_eV": 2.72, "spin_orbit_coupling_included": true, "bare_ionisation_energy_eV": 5.29, "bare_electron_affinity_eV": 1.48}, "fit": "3 cells of LaCuO₂(01-12) on 2 of AgScO₂(11-20), with [20-2-1] along [2-201], in 68.6 Å² and 168 atoms; the film is strained by +2.3% and −3.6% in the plane and +0.2% along its normal", "values": {"valence_offset_eV": 0.09, "conduction_offset_eV": 0.39, "work_of_separation_J_per_m2": 1.12, "shortest_distance_across_A": 2.08, "interface_dipole_eV": -0.15, "alignment": "between types I and II, as the two valence edges are nearly level"}, "standard_errors": {}, "definitions": {"valence_offset_eV": "The film's valence edge less the substrate's.", "conduction_offset_eV": "The film's conduction edge less the substrate's.", "work_of_separation_J_per_m2": "The energy to part the interface into two relaxed slabs, with the film still strained.", "shortest_distance_across_A": "The shortest distance between an atom of the substrate and one of the film.", "interface_dipole_eV": "How far joining raises the film's levels against the substrate's, from where a common vacuum level puts them."}, "search": ["the learned potential PET-MAD, with D3's dispersion, relaxed 32 placings, and has a work of separation of 1.18 J/m² for this one", "AgScO₂ ends, before relaxing and in one cell of its face, in AgScO₂, AgScO₂ at 1.6 Å", "LaCuO₂ ends, before relaxing and in one cell of its face, in O, LaCu at 0.7 Å, O at 1.3 Å"], "other_endings": [], "bonding": "shortest distance across 2.08 Å (O–Sc, the film's atom first); contacts within 1.17 times their covalent radii and 0.7 Å of both atoms' shortest: O–Sc 2.9 per nm² at 2.08 Å, La–O 2.9 per nm² at 2.51–2.52 Å, Cu–Ag 2.9 per nm² at 3.14–3.22 Å", "structure": {"cell_A": [[-3.694, 6.191, 0.0], [-7.389, -6.191, 0.0], [0.0, 0.0, 50.4]], "symbols": "Ag Sc O O Ag Sc O O Ag Sc O O Ag Sc O O Ag Sc O O Ag Sc O O Ag Sc O O Ag Sc O O Ag Sc O O Ag Sc O O Ag Sc O O Ag Sc O O Ag Sc O O Ag Sc O O Ag Sc O O Ag Sc O O Ag Sc O O Ag Sc O O Ag Sc O O Ag Sc O O Ag Sc O O Ag Sc O O Ag Sc O O Ag Sc O O O La Cu O O La Cu O O La Cu O O La Cu O O La Cu O O La Cu O O La Cu O O La Cu O O La Cu O O La Cu O O La Cu O O La Cu O O La Cu O O La Cu O O La Cu O O La Cu O O La Cu O O La Cu O", "substrate_atoms": 96, "positions_from_the_learned_potential_A": [[-2.77, -0.01, 7.43], [-6.47, -3.1, 7.44], [-8.16, -2.06, 7.31], [-2.93, 2.04, 7.32], [-3.7, 6.19, 8.96], [-1.85, 3.09, 8.73], [-3.69, 4.12, 8.86], [-7.39, -4.13, 8.86], [-2.77, -0.0, 10.48], [-6.47, -3.1, 10.49], [-8.31, -2.08, 10.45], [-2.77, 2.08, 10.45], [-0.0, 0.0, 12.04], [-1.85, 3.1, 12.04], [-3.69, 4.12, 12.04], [-7.39, -4.12, 12.04], [-2.77, 0.0, 13.64], [-6.47, -3.1, 13.64], [-8.31, -2.07, 13.64], [-2.77, 2.07, 13.64], [-0.0, 0.0, 15.24], [-1.85, 3.1, 15.24], [-3.69, 4.12, 15.24], [-7.39, -4.12, 15.24], [-2.77, 0.0, 16.84], [-6.47, -3.1, 16.84], [-8.31, -2.07, 16.84], [-2.77, 2.07, 16.84], [-0.0, 0.0, 18.44], [-1.85, 3.1, 18.44], [-3.69, 4.12, 18.44], [-7.39, -4.12, 18.44], [-2.77, 0.02, 20.01], [-6.47, -3.08, 20.02], [-8.32, -2.05, 20.01], [-2.78, 2.1, 20.05], [-7.39, -6.15, 21.61], [-9.26, -3.04, 21.59], [-3.71, 4.15, 21.66], [-7.41, -4.07, 21.62], [-2.69, 0.19, 23.11], [-6.46, -3.01, 23.18], [-8.28, -1.89, 23.09], [-2.73, 2.23, 23.33], [-5.71, 0.32, 24.63], [-9.09, -2.75, 24.66], [-3.54, 4.2, 24.86], [-7.39, -4.03, 24.8], [-8.31, -0.01, 7.43], [-4.62, 3.09, 7.44], [-2.62, -2.06, 7.31], [-8.47, 2.04, 7.32], [-5.54, -0.0, 8.96], [-7.39, 3.09, 8.73], [-5.54, -2.07, 8.86], [-5.54, 2.06, 8.86], [-8.31, -0.0, 10.48], [-4.62, 3.09, 10.49], [-2.77, -2.08, 10.45], [-8.31, 2.08, 10.45], [-5.54, 0.0, 12.04], [-3.69, -3.1, 12.04], [-5.54, -2.07, 12.04], [-5.54, 2.07, 12.04], [-8.31, 0.0, 13.64], [-4.62, 3.1, 13.64], [-2.77, -2.07, 13.64], [-8.31, 2.07, 13.64], [-5.54, 0.0, 15.24], [-3.69, -3.1, 15.24], [-5.54, -2.07, 15.24], [-5.54, 2.07, 15.24], [-8.31, 0.0, 16.84], [-4.62, 3.1, 16.84], [-2.77, -2.07, 16.84], [-8.31, 2.07, 16.84], [-5.54, 0.0, 18.44], [-3.69, -3.1, 18.44], [-5.54, -2.07, 18.44], [-5.54, 2.07, 18.44], [-8.3, 0.02, 20.01], [-4.62, 3.11, 20.06], [-2.76, -2.05, 20.01], [-8.29, 2.09, 20.06], [-5.53, 0.06, 21.59], [-3.67, -3.03, 21.59], [-5.52, -2.03, 21.54], [-5.53, 2.14, 21.72], [-8.29, 0.2, 23.13], [-4.62, 3.21, 23.41], [-2.71, -1.86, 23.16], [-8.29, 2.28, 23.32], [-7.36, -6.12, 24.76], [-3.85, -2.58, 24.66], [-5.62, -1.7, 24.44], [-5.84, 2.36, 24.97], [-6.55, 0.52, 43.09], [-8.4, 1.79, 42.62], [-6.55, -1.18, 42.54], [-2.86, 3.29, 42.05], [-8.4, 1.84, 40.25], [-6.56, -2.91, 39.64], [-8.4, 0.16, 39.58], [-8.4, -1.52, 38.96], [-6.56, -3.02, 37.19], [-8.4, -1.61, 36.54], [-6.56, 1.49, 36.54], [-10.25, -0.2, 35.88], [-8.4, -1.78, 34.1], [-6.56, -0.37, 33.44], [-8.41, -3.47, 33.44], [-8.4, 1.04, 32.78], [-6.63, -0.48, 31.03], [-8.45, 1.02, 30.35], [-6.63, -2.15, 30.36], [-2.89, 2.34, 29.96], [-8.53, 1.0, 27.89], [-6.59, -3.68, 27.11], [-8.57, -0.64, 27.2], [-8.55, -2.34, 26.63], [-10.25, 0.52, 43.09], [-8.4, -4.41, 42.62], [-10.24, -1.18, 42.54], [-6.55, 3.29, 42.05], [-8.4, -4.35, 40.25], [-2.86, 3.28, 39.64], [-1.01, 0.16, 39.58], [-4.71, 4.67, 38.96], [-2.86, 3.17, 37.19], [-4.71, 4.58, 36.54], [-6.56, -4.71, 36.54], [-2.86, -0.2, 35.88], [-4.71, 4.41, 34.1], [-10.25, -0.37, 33.44], [-4.71, 2.73, 33.44], [-1.02, 1.04, 32.78], [-10.24, -0.44, 31.03], [-1.0, 0.91, 30.28], [-2.85, 4.02, 30.58], [-6.51, 2.22, 29.82], [-1.1, 1.19, 27.83], [-3.01, 2.72, 27.63], [-1.22, -0.6, 27.57], [-4.96, 3.81, 27.71], [-2.86, 0.52, 43.09], [-4.71, 1.79, 42.62], [-2.86, -1.18, 42.54], [-6.55, -2.91, 42.05], [-4.7, 1.84, 40.25], [-6.56, 3.28, 39.64], [-4.71, 0.16, 39.58], [-4.71, -1.52, 38.96], [-6.56, 3.17, 37.19], [-4.71, -1.61, 36.54], [-2.86, 1.49, 36.54], [-6.56, -0.2, 35.88], [-4.71, -1.78, 34.1], [-2.86, -0.37, 33.44], [-4.71, -3.47, 33.44], [-4.71, 1.04, 32.78], [-2.8, -0.56, 31.02], [-4.69, 0.77, 30.38], [-2.8, -2.26, 30.42], [-6.6, -3.79, 29.64], [-4.45, 0.81, 27.97], [-6.43, 2.06, 27.36], [-4.35, -0.87, 27.31], [-4.36, -2.58, 26.68]], "relaxed_positions_A": [[-2.77, -0.01, 7.43], [-6.47, -3.1, 7.44], [-8.16, -2.06, 7.31], [-2.93, 2.04, 7.32], [-3.7, 6.19, 8.96], [-1.85, 3.09, 8.73], [-3.69, 4.12, 8.86], [-7.39, -4.13, 8.86], [-2.77, -0.0, 10.48], [-6.47, -3.1, 10.49], [-8.31, -2.08, 10.45], [-2.77, 2.08, 10.45], [0.0, 0.0, 12.04], [-1.85, 3.1, 12.04], [-3.69, 4.12, 12.04], [-7.39, -4.12, 12.04], [-2.77, 0.0, 13.64], [-6.47, -3.1, 13.64], [-8.31, -2.07, 13.64], [-2.77, 2.07, 13.64], [0.0, 0.0, 15.24], [-1.85, 3.1, 15.24], [-3.69, 4.12, 15.24], [-7.39, -4.12, 15.24], [-2.77, 0.0, 16.84], [-6.47, -3.1, 16.84], [-8.31, -2.07, 16.84], [-2.77, 2.07, 16.84], [0.0, 0.0, 18.44], [-1.85, 3.1, 18.44], [-3.69, 4.12, 18.44], [-7.39, -4.12, 18.44], [-2.77, 0.02, 20.01], [-6.47, -3.08, 20.02], [-8.32, -2.05, 20.01], [-2.78, 2.09, 20.05], [-7.39, -6.16, 21.62], [-9.26, -3.05, 21.6], [-3.71, 4.15, 21.66], [-7.41, -4.08, 21.61], [-2.69, 0.18, 23.14], [-6.46, -3.02, 23.18], [-8.27, -1.89, 23.08], [-2.72, 2.22, 23.33], [-5.7, 0.32, 24.61], [-9.08, -2.74, 24.67], [-3.54, 4.21, 24.83], [-7.39, -4.03, 24.8], [-8.31, -0.01, 7.43], [-4.62, 3.09, 7.44], [-2.62, -2.06, 7.31], [-8.47, 2.04, 7.32], [-5.54, -0.0, 8.96], [-7.39, 3.09, 8.73], [-5.54, -2.07, 8.86], [-5.54, 2.06, 8.86], [-8.31, -0.0, 10.48], [-4.62, 3.09, 10.49], [-2.77, -2.08, 10.45], [-8.31, 2.08, 10.45], [-5.54, 0.0, 12.04], [-3.69, -3.1, 12.04], [-5.54, -2.07, 12.04], [-5.54, 2.07, 12.04], [-8.31, 0.0, 13.64], [-4.62, 3.1, 13.64], [-2.77, -2.07, 13.64], [-8.31, 2.07, 13.64], [-5.54, 0.0, 15.24], [-3.69, -3.1, 15.24], [-5.54, -2.07, 15.24], [-5.54, 2.07, 15.24], [-8.31, 0.0, 16.84], [-4.62, 3.1, 16.84], [-2.77, -2.07, 16.84], [-8.31, 2.07, 16.84], [-5.54, 0.0, 18.44], [-3.69, -3.1, 18.44], [-5.54, -2.07, 18.44], [-5.54, 2.07, 18.44], [-8.3, 0.01, 20.02], [-4.62, 3.11, 20.07], [-2.76, -2.05, 20.01], [-8.29, 2.08, 20.05], [-5.53, 0.05, 21.59], [-3.67, -3.03, 21.6], [-5.52, -2.03, 21.53], [-5.53, 2.13, 21.71], [-8.3, 0.19, 23.14], [-4.61, 3.2, 23.42], [-2.71, -1.86, 23.14], [-8.29, 2.26, 23.31], [-7.36, -6.12, 24.78], [-3.84, -2.57, 24.66], [-5.61, -1.68, 24.39], [-5.86, 2.35, 24.95], [-6.55, 0.54, 43.15], [-8.4, 1.8, 42.67], [-6.55, -1.16, 42.59], [-2.85, 3.3, 42.11], [-8.4, 1.86, 40.3], [-6.55, -2.89, 39.69], [-8.4, 0.18, 39.64], [-8.4, -1.51, 39.02], [-6.56, -3.0, 37.25], [-8.4, -1.59, 36.59], [-6.56, 1.5, 36.59], [-10.25, -0.18, 35.93], [-8.4, -1.76, 34.15], [-6.56, -0.35, 33.49], [-8.4, -3.45, 33.49], [-8.4, 1.06, 32.84], [-6.63, -0.46, 31.05], [-8.44, 1.06, 30.41], [-6.64, -2.12, 30.37], [-2.89, 2.37, 29.99], [-8.54, 0.99, 27.91], [-6.59, -3.69, 27.16], [-8.58, -0.64, 27.23], [-8.55, -2.33, 26.63], [-10.24, 0.54, 43.15], [-8.4, -4.39, 42.67], [-10.24, -1.16, 42.59], [-6.55, 3.3, 42.11], [-8.4, -4.33, 40.3], [-2.86, 3.3, 39.69], [-1.01, 0.18, 39.64], [-4.71, 4.68, 39.02], [-2.86, 3.19, 37.25], [-4.71, 4.6, 36.59], [-6.56, -4.69, 36.59], [-2.86, -0.18, 35.93], [-4.71, 4.43, 34.15], [-10.25, -0.35, 33.49], [-4.71, 2.74, 33.49], [-1.01, 1.06, 32.84], [-10.23, -0.42, 31.06], [-1.0, 0.94, 30.35], [-2.85, 4.05, 30.59], [-6.49, 2.25, 29.82], [-1.09, 1.18, 27.85], [-2.99, 2.7, 27.67], [-1.19, -0.61, 27.59], [-4.95, 3.8, 27.67], [-2.86, 0.54, 43.15], [-4.7, 1.8, 42.67], [-2.85, -1.16, 42.59], [-6.55, -2.89, 42.11], [-4.7, 1.86, 40.3], [-6.55, 3.3, 39.69], [-4.7, 0.18, 39.64], [-4.71, -1.51, 39.02], [-6.56, 3.19, 37.25], [-4.71, -1.59, 36.59], [-2.86, 1.5, 36.59], [-6.56, -0.18, 35.93], [-4.71, -1.76, 34.15], [-2.86, -0.35, 33.49], [-4.71, -3.45, 33.49], [-4.71, 1.06, 32.84], [-2.8, -0.54, 31.05], [-4.69, 0.79, 30.42], [-2.78, -2.24, 30.43], [-6.61, -3.75, 29.66], [-4.45, 0.81, 27.96], [-6.43, 2.07, 27.38], [-4.37, -0.86, 27.3], [-4.37, -2.58, 26.67]], "largest_force_eV_per_A": 0.035}, "run_times": ["structure search with the learned potential PET-MAD and D3 (168 atoms): 219 s on 16 vCPUs (Intel Xeon).", "r²SCAN+rVV10 potentials and edges of a bulk crystal in our DFT code, 2 runs (4 atoms): 5 to 9 s each on 16 vCPUs (AMD EPYC, Intel Xeon).", "HSE06 band edges of a bulk crystal in our DFT code, 2 runs (4 atoms): 7 to 9 s each on 16 vCPUs (AMD EPYC).", "r²SCAN+rVV10 relaxation of a slab in our DFT code, 3 runs (72 to 168 atoms): 58 to 761 s each on 16 vCPUs (Intel Xeon).", "r²SCAN+rVV10 single point of a slab in our DFT code, 3 runs (72 to 168 atoms): 54 to 329 s each on 16 vCPUs (Intel Xeon)."]}